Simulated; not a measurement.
{"series": "Adsorption of the hydrogen halides on bare β-Ga₂O₃(010)", "what_changes": "the halogen", "about": "These values are gathered from the members' own records, and the series may have further members that aren't given here. A pair of members is compared in the methods that have both. The methods disagree on it if two put it in opposite orders, each by more than any stated margin, and it's otherwise too close to tell if one is within that margin. Signs are counted likewise. A percentage is null where the mean size is within the margin. Agreement between methods doesn't show that they're right.", "quantities": [{"quantity": "adsorption energy, in eV", "methods_and_checks": ["Plane-wave PAW DFT, with one adsorbate in a periodic slab's cell. A learned potential proposed the poses, r²SCAN+rVV10 relaxed the best, and the other functionals took its lowest structure, which they relaxed again on metals and left as it was elsewhere, so another form may be lower in them. Each value is for the lowest structure found in which the adsorbate stays whole, counted from the clean slab and the free adsorbate, and is negative for binding. A member that reacted in every start, or in effect in its lowest structure, is missing. Reactions weren't searched for and no barrier was calculated, so a member with no remark on a lower product may be only metastable too. Members can also differ in their cell, as each one's coverage shows, and unlike surfaces in their slab's thickness and in how fully they're ended."], "members": [{"member": "HCl", "note": "0.7 per nm²; Cl partly bonded to the surface's Ga at 2.72 Å; counted from a metastable form of the clean slab; the search also met a lower product of a reaction, at -2.92 eV in r²SCAN+rVV10; its class is unchecked against measurements", "r²SCAN+rVV10": -0.39, "rev-vdW-DF2": -0.29, "RPBE-D3": -0.21, "HSE06-D3": -0.33, "ωB97M-V": -0.35}, {"member": "HBr", "note": "0.7 per nm²; Br bonded to the surface's Ga at 2.63 Å; counted from a metastable form of the clean slab; the search also met a lower product of a reaction, at -2.92 eV in r²SCAN+rVV10; its class is unchecked against measurements", "r²SCAN+rVV10": -0.74, "rev-vdW-DF2": -0.62, "RPBE-D3": -0.54, "HSE06-D3": -0.73, "ωB97M-V": -0.7}], "agreement": {"margin": 0.05, "all methods": {"on_each_member's_sign": {"agree": 2, "disagree": 0}, "on_each_pair's_order": {"agree": 1, "disagree": 0}}, "rev-vdW-DF2 against r²SCAN+rVV10": {"on_each_member's_sign": {"agree": 2, "disagree": 0}, "on_each_pair's_order": {"agree": 1, "disagree": 0}, "mean_difference": 0.11, "mean_absolute_difference_as_percent_of_the_mean_size": 19.5, "mean_absolute_difference_in_changes_between_members_as_percent_of_their_mean_size": 5.7}, "RPBE-D3 against r²SCAN+rVV10": {"on_each_member's_sign": {"agree": 2, "disagree": 0}, "on_each_pair's_order": {"agree": 1, "disagree": 0}, "mean_difference": 0.19, "mean_absolute_difference_as_percent_of_the_mean_size": 33.6, "mean_absolute_difference_in_changes_between_members_as_percent_of_their_mean_size": 5.7}, "HSE06-D3 against r²SCAN+rVV10": {"on_each_member's_sign": {"agree": 2, "disagree": 0}, "on_each_pair's_order": {"agree": 1, "disagree": 0}, "mean_difference": 0.035, "mean_absolute_difference_as_percent_of_the_mean_size": 6.2, "mean_absolute_difference_in_changes_between_members_as_percent_of_their_mean_size": 14.3}, "ωB97M-V against r²SCAN+rVV10": {"on_each_member's_sign": {"agree": 2, "disagree": 0}, "on_each_pair's_order": {"agree": 1, "disagree": 0}, "mean_difference": 0.04, "mean_absolute_difference_as_percent_of_the_mean_size": 7.1, "mean_absolute_difference_in_changes_between_members_as_percent_of_their_mean_size": 0.0}}}]}